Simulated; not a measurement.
{"material": "P-3m1 SrZn₂As₂(0001) on Fm-3m LaP(100)", "family": "junctions of semiconductors and insulators", "design": {"substrate": "LaP", "film": "SrZn2As2", "fit": 1}, "method": "One abrupt interface between two stoichiometric slabs in vacuum, at 0 K, with the film strained to the substrate. Indices are on the axes of each space group's standard setting. Each crystal was relaxed beforehand in r²SCAN+rVV10 in VASP. The learned potential PET-MAD ranked its faces and endings, and with D3 chose the arrangement, and but for magnetic metals and some other magnets set the film's thinning and inner displacements and each slab's far face, which DFT holds as they are. r²SCAN+rVV10 in our DFT code (PAW, 480 eV, dipole correction) relaxed up to 6 Å on each side of the interface, and the same atoms of each slab alone, for up to three pairs of endings. The values are those of the pair with the highest work of separation less the cost of its two cuts, which is the potential's less what the bare slabs gain in DFT. Band edges are those of the unstrained bulk crystals in HSE06, plus any spin–orbit shift from r²SCAN in VASP, lined up by the atoms' potentials in each slab's middle, and followed to the interface along any field there.", "check_against_measurements": {"summary": "The valence offsets were compared with published measurements on 103 pairs, whatever face was measured, and the conduction offsets on 40, many of them derived from measured gaps. They were 0.91 and 0.93 eV off (root mean square). Half of the valence offsets were within 0.38 eV, but 19 missed by over 1 eV, and the worst by 3.9 eV. Sorted afterwards, those with a face that is said to be made neutral by a partly filled plane, or with a warning of a field, did no better than predicting no change, and those with a gap of over 6 eV were about 1.2 eV off. The work and the dipole are unchecked. About a fifth of the library was added after this comparison: most of its magnets, ordered alloys and semimetals, every crystal of over 24 atoms, and those with Pr, Nd or a noble gas.", "properties": {"valence offset": {"bar": "missed, with a mean error in a change of 0.92 eV, against a bar of 0.35 and 1.76 for predicting no change", "least_change_taken_as_resolved": "0.95 eV"}, "conduction offset": {"bar": "missed, with a mean error in a change of 0.70 eV, against a bar of 0.35 and 1.42 for predicting no change", "least_change_taken_as_resolved": "0.95 eV"}}}, "known_limit": "Our DFT code often warns that a k-mesh, which is shifted off Γ, lacks the crystal's symmetry. For 107 bulk crystals with that warning, the HSE06 gaps were within 0.1 eV of VASP's. Its effect on the slabs is untested.", "warnings": ["Nothing tests how far the two crystals would react in time, or whether this interface could be grown. Other faces, endings or oxygen contents can give very different values."], "caution": "Some of these results are doubtful; see the notes after them.", "substrate": {"formula": "LaP", "space_group": "Fm-3m", "lattice_lengths_A": [6.05, 6.05, 6.05], "face": "(100)", "cells_in_the_ending": 1, "outer_planes_before_relaxing": "LaP, LaP at 3.0 Å", "on_the_relaxed_bare_face": "each element's outermost atom lies at a depth of 0.0 Å for P and 0.0 Å for La", "hse06_gap_eV": 0.07, "r2scan_rvv10_gap_without_spin_orbit_coupling_eV": 0.05, "spin_orbit_coupling_included": true, "bare_ionisation_energy_eV": 3.97, "bare_electron_affinity_eV": 3.9}, "film": {"formula": "SrZn2As2", "space_group": "P-3m1", "lattice_lengths_A": [4.202, 4.202, 7.247], "face": "(0001)", "cells_in_the_ending": 1, "outer_planes_before_relaxing": "Zn, As at 0.7 Å, Sr at 2.7 Å", "on_the_relaxed_bare_face": "each element's outermost atom lies at a depth of 0.0 Å for Zn, 0.4 Å for As and 2.5 Å for Sr", "note": "The lattice lengths are the unstrained crystal's, and the bare levels the strained film's.", "hse06_gap_eV": 1.09, "r2scan_rvv10_gap_without_spin_orbit_coupling_eV": 0.73, "spin_orbit_coupling_included": true, "bare_ionisation_energy_eV": 4.71, "bare_electron_affinity_eV": 3.62}, "fit": "6 cells of SrZn₂As₂(0001) on 5 of LaP(100), with [11-20] along [011], in 91.5 Å² and 200 atoms; the film is strained by +1.8% and −2.0% in the plane and +0.2% along its normal", "values": {"valence_offset_eV": 0.25, "conduction_offset_eV": 1.27, "work_of_separation_J_per_m2": 1.0, "shortest_distance_across_A": 2.32, "interface_dipole_eV": 0.99, "alignment": "a broken gap (type III), with the lower conduction edge in LaP and the higher valence edge in SrZn₂As₂"}, "standard_errors": {"valence_offset_eV": 0.2, "conduction_offset_eV": 0.2, "interface_dipole_eV": 0.2}, "definitions": {"valence_offset_eV": "The film's valence edge less the substrate's.", "conduction_offset_eV": "The film's conduction edge less the substrate's.", "work_of_separation_J_per_m2": "The energy to part the interface into two relaxed slabs, with the film still strained.", "shortest_distance_across_A": "The shortest distance between an atom of the substrate and one of the film.", "interface_dipole_eV": "How far joining raises the film's levels against the substrate's, from where a common vacuum level puts them.", "standard_errors": "Rough allowances for tied endings, a field in a slab, charge in r²SCAN's bands or a semimetal's gap on the k-mesh. They aren't statistical, and leave out the method's own error."}, "search": ["the learned potential PET-MAD, with D3's dispersion, relaxed 32 placings, and has a work of separation of 1.10 J/m² for this one", "LaP ends, before relaxing and in one cell of its face, in LaP, LaP at 3.0 Å", "SrZn₂As₂ ends, before relaxing and in one cell of its face, in Zn, As at 0.7 Å, Sr at 2.7 Å"], "other_endings": [], "bonding": "shortest distance across 2.32 Å (Zn–P, the film's atom first); contacts within 1.17 times their covalent radii and 0.7 Å of both atoms' shortest: Zn–P 5.5 per nm² at 2.32–2.49 Å, Zn–La 2.2 per nm² at 3.13–3.20 Å, As–La 6.6 per nm² at 3.16–3.80 Å", "structure": {"cell_A": [[4.278, 0.0, 0.0], [0.0, 21.389, 0.0], [0.0, 0.0, 64.0]], "symbols": "La P La P La P La P La P La P La P La P La P La P La P La P La P La P La P La P La P La P La P La P La P La P La P La P La P La P La P La P La P La P La P La P La P La P La P La P La P La P La P La P Zn As Sr As Zn Zn As Sr As Zn Zn As Sr As Zn Zn As Sr As Zn Zn As Sr As Zn Zn As Sr As Zn Zn As Sr As Zn Zn As Sr As Zn Zn As Sr As Zn Zn As Sr As Zn Zn As Sr As Zn Zn As Sr As Zn Zn As Sr As Zn Zn As Sr As Zn Zn As Sr As Zn Zn As Sr As Zn Zn As Sr As Zn Zn As Sr As Zn Zn As Sr As Zn Zn As Sr As Zn Zn As Sr As Zn Zn As Sr As Zn Zn As Sr As Zn Zn As Sr As Zn", "substrate_atoms": 80, "positions_from_the_learned_potential_A": [[2.14, 2.15, 6.84], [4.28, 0.01, 6.79], [0.0, 0.01, 9.78], [2.13, 2.14, 9.75], [2.14, 2.14, 12.76], [0.0, 0.0, 12.76], [0.0, 0.0, 15.79], [2.14, 2.14, 15.79], [2.14, 2.14, 18.81], [0.0, 0.0, 18.81], [0.0, 0.0, 21.84], [2.14, 2.14, 21.84], [2.16, 2.11, 24.81], [0.01, 21.37, 24.81], [0.03, 21.35, 27.79], [2.28, 2.03, 27.72], [2.14, 6.43, 6.84], [4.28, 4.29, 6.79], [0.0, 4.29, 9.78], [2.13, 6.42, 9.75], [2.14, 6.42, 12.76], [0.0, 4.28, 12.76], [0.0, 4.28, 15.79], [2.14, 6.42, 15.79], [2.14, 6.42, 18.81], [0.0, 4.28, 18.81], [0.0, 4.28, 21.84], [2.14, 6.42, 21.84], [2.13, 6.39, 24.85], [0.0, 4.26, 24.86], [4.25, 4.18, 27.84], [2.04, 6.3, 27.81], [2.14, 10.71, 6.84], [4.28, 8.56, 6.79], [0.0, 8.56, 9.78], [2.13, 10.7, 9.75], [2.14, 10.69, 12.76], [4.28, 8.56, 12.76], [4.28, 8.56, 15.79], [2.14, 10.69, 15.79], [2.14, 10.69, 18.81], [4.28, 8.56, 18.81], [4.28, 8.56, 21.84], [2.14, 10.69, 21.84], [2.14, 10.71, 24.84], [4.27, 8.55, 24.95], [0.12, 8.5, 27.92], [2.14, 10.79, 27.81], [2.14, 14.98, 6.84], [4.28, 12.84, 6.79], [0.0, 12.84, 9.78], [2.13, 14.98, 9.75], [2.14, 14.97, 12.76], [0.0, 12.83, 12.76], [0.0, 12.83, 15.79], [2.14, 14.97, 15.79], [2.14, 14.97, 18.81], [0.0, 12.83, 18.81], [0.0, 12.83, 21.84], [2.14, 14.97, 21.84], [2.13, 15.01, 24.77], [4.26, 12.84, 24.82], [4.2, 12.94, 27.78], [2.12, 15.06, 27.64], [2.14, 19.26, 6.84], [4.28, 17.12, 6.79], [0.0, 17.12, 9.78], [2.13, 19.25, 9.75], [2.14, 19.25, 12.76], [0.0, 17.11, 12.76], [0.0, 17.11, 15.79], [2.14, 19.25, 15.79], [2.14, 19.25, 18.81], [0.0, 17.11, 18.81], [0.0, 17.11, 21.84], [2.14, 19.25, 21.84], [2.14, 19.24, 24.79], [4.28, 17.12, 24.85], [0.03, 17.18, 27.93], [2.09, 19.25, 27.69], [3.37, 20.61, 57.21], [1.23, 19.44, 56.86], [1.23, 0.43, 54.75], [3.37, 20.65, 52.78], [1.23, 19.48, 52.05], [3.37, 20.63, 50.19], [1.23, 19.45, 49.47], [1.23, 0.44, 47.49], [3.37, 20.65, 45.52], [1.23, 19.48, 44.79], [3.37, 20.63, 42.92], [1.23, 19.45, 42.2], [1.23, 0.44, 40.23], [3.37, 20.65, 38.25], [1.23, 19.48, 37.53], [3.37, 20.63, 35.66], [1.23, 19.47, 34.91], [1.29, 0.53, 32.83], [3.57, 20.81, 30.82], [1.66, 19.41, 30.06], [1.23, 17.04, 57.21], [3.37, 15.87, 56.86], [3.37, 18.25, 54.75], [1.23, 17.09, 52.78], [3.37, 15.91, 52.05], [1.23, 17.06, 50.19], [3.37, 15.89, 49.47], [3.37, 18.27, 47.49], [1.23, 17.09, 45.52], [3.37, 15.91, 44.79], [1.23, 17.06, 42.92], [3.37, 15.89, 42.2], [3.37, 18.27, 40.23], [1.23, 17.09, 38.25], [3.37, 15.91, 37.53], [1.23, 17.06, 35.66], [3.37, 15.89, 34.92], [3.38, 18.31, 32.82], [1.16, 17.11, 30.9], [2.41, 15.26, 29.94], [3.37, 13.48, 57.21], [1.23, 12.31, 56.86], [1.23, 14.69, 54.75], [3.37, 13.52, 52.78], [1.23, 12.35, 52.05], [3.37, 13.5, 50.19], [1.23, 12.32, 49.47], [1.23, 14.7, 47.49], [3.37, 13.52, 45.52], [1.23, 12.35, 44.79], [3.37, 13.5, 42.92], [1.23, 12.32, 42.2], [1.23, 14.7, 40.23], [3.37, 13.52, 38.25], [1.23, 12.35, 37.53], [3.37, 13.5, 35.66], [1.21, 12.35, 34.97], [1.23, 14.72, 32.9], [3.59, 13.35, 30.87], [2.0, 11.74, 30.02], [1.23, 9.92, 57.21], [3.37, 8.75, 56.86], [3.37, 11.13, 54.75], [1.23, 9.96, 52.78], [3.37, 8.78, 52.05], [1.23, 9.93, 50.19], [3.37, 8.76, 49.47], [3.37, 11.14, 47.49], [1.23, 9.96, 45.52], [3.37, 8.78, 44.79], [1.23, 9.93, 42.92], [3.37, 8.76, 42.2], [3.37, 11.14, 40.23], [1.23, 9.96, 38.25], [3.37, 8.78, 37.53], [1.23, 9.93, 35.66], [3.38, 8.77, 34.98], [3.32, 11.21, 33.1], [1.06, 9.9, 31.23], [3.16, 8.79, 30.85], [3.37, 6.35, 57.21], [1.23, 5.18, 56.86], [1.23, 7.56, 54.75], [3.37, 6.39, 52.78], [1.23, 5.22, 52.05], [3.37, 6.37, 50.19], [1.23, 5.19, 49.47], [1.23, 7.57, 47.49], [3.37, 6.39, 45.52], [1.23, 5.22, 44.79], [3.37, 6.37, 42.92], [1.23, 5.19, 42.2], [1.23, 7.57, 40.23], [3.37, 6.39, 38.25], [1.23, 5.22, 37.53], [3.37, 6.37, 35.66], [1.2, 5.17, 34.98], [1.28, 7.52, 33.14], [3.62, 6.46, 31.04], [1.55, 5.56, 30.16], [1.23, 2.79, 57.21], [3.37, 1.62, 56.86], [3.37, 4.0, 54.75], [1.23, 2.83, 52.78], [3.37, 1.65, 52.05], [1.23, 2.8, 50.19], [3.37, 1.63, 49.47], [3.37, 4.01, 47.49], [1.23, 2.83, 45.52], [3.37, 1.65, 44.79], [1.23, 2.8, 42.92], [3.37, 1.63, 42.2], [3.37, 4.01, 40.23], [1.23, 2.83, 38.25], [3.37, 1.65, 37.53], [1.23, 2.8, 35.66], [3.38, 1.64, 34.92], [3.25, 4.04, 32.93], [1.0, 3.1, 30.83], [3.01, 1.85, 30.09]], "relaxed_positions_A": [[2.14, 2.15, 6.84], [4.28, 0.01, 6.79], [0.0, 0.01, 9.78], [2.13, 2.14, 9.75], [2.14, 2.14, 12.76], [0.0, 0.0, 12.76], [0.0, 0.0, 15.79], [2.14, 2.14, 15.79], [2.14, 2.14, 18.81], [0.0, 0.0, 18.81], [0.0, 0.0, 21.84], [2.14, 2.14, 21.84], [2.14, 2.12, 24.84], [-0.0, 21.38, 24.82], [0.01, 21.34, 27.83], [2.27, 2.03, 27.76], [2.14, 6.43, 6.84], [4.28, 4.29, 6.79], [0.0, 4.29, 9.78], [2.13, 6.42, 9.75], [2.14, 6.42, 12.76], [0.0, 4.28, 12.76], [0.0, 4.28, 15.79], [2.14, 6.42, 15.79], [2.14, 6.42, 18.81], [0.0, 4.28, 18.81], [0.0, 4.28, 21.84], [2.14, 6.42, 21.84], [2.12, 6.39, 24.9], [-0.01, 4.27, 24.89], [4.22, 4.18, 27.92], [2.01, 6.33, 27.86], [2.14, 10.71, 6.84], [4.28, 8.56, 6.79], [0.0, 8.56, 9.78], [2.13, 10.7, 9.75], [2.14, 10.69, 12.76], [4.28, 8.56, 12.76], [4.28, 8.56, 15.79], [2.14, 10.69, 15.79], [2.14, 10.69, 18.81], [4.28, 8.56, 18.81], [4.28, 8.56, 21.84], [2.14, 10.69, 21.84], [2.12, 10.71, 24.86], [4.26, 8.55, 24.99], [0.03, 8.52, 27.99], [2.11, 10.82, 27.84], [2.14, 14.98, 6.84], [4.28, 12.84, 6.79], [0.0, 12.84, 9.78], [2.13, 14.98, 9.75], [2.14, 14.97, 12.76], [0.0, 12.83, 12.76], [0.0, 12.83, 15.79], [2.14, 14.97, 15.79], [2.14, 14.97, 18.81], [0.0, 12.83, 18.81], [0.0, 12.83, 21.84], [2.14, 14.97, 21.84], [2.12, 15.02, 24.79], [4.26, 12.84, 24.83], [4.16, 12.96, 27.8], [2.09, 15.07, 27.66], [2.14, 19.26, 6.84], [4.28, 17.12, 6.79], [0.0, 17.12, 9.78], [2.13, 19.25, 9.75], [2.14, 19.25, 12.76], [0.0, 17.11, 12.76], [0.0, 17.11, 15.79], [2.14, 19.25, 15.79], [2.14, 19.25, 18.81], [0.0, 17.11, 18.81], [0.0, 17.11, 21.84], [2.14, 19.25, 21.84], [2.13, 19.24, 24.82], [4.26, 17.12, 24.86], [0.01, 17.18, 28.02], [2.07, 19.25, 27.73], [3.4, 20.61, 57.28], [1.26, 19.44, 56.93], [1.26, 0.43, 54.82], [3.4, 20.65, 52.85], [1.27, 19.48, 52.12], [3.4, 20.63, 50.26], [1.26, 19.45, 49.53], [1.26, 0.44, 47.56], [3.4, 20.65, 45.59], [1.27, 19.48, 44.86], [3.4, 20.63, 42.99], [1.26, 19.45, 42.27], [1.26, 0.44, 40.29], [3.4, 20.65, 38.32], [1.27, 19.48, 37.6], [3.4, 20.63, 35.73], [1.26, 19.47, 34.98], [1.32, 0.51, 32.92], [3.6, 20.8, 30.87], [1.69, 19.41, 30.1], [1.26, 17.04, 57.28], [3.4, 15.87, 56.93], [3.4, 18.25, 54.82], [1.26, 17.09, 52.85], [3.4, 15.91, 52.12], [1.26, 17.06, 50.26], [3.4, 15.89, 49.53], [3.4, 18.27, 47.56], [1.26, 17.09, 45.59], [3.4, 15.91, 44.86], [1.26, 17.06, 42.99], [3.4, 15.89, 42.27], [3.4, 18.27, 40.29], [1.26, 17.09, 38.32], [3.4, 15.91, 37.6], [1.26, 17.06, 35.73], [3.4, 15.9, 34.99], [3.41, 18.31, 32.9], [1.2, 17.11, 30.96], [2.31, 15.2, 29.96], [3.4, 13.48, 57.28], [1.26, 12.31, 56.93], [1.26, 14.69, 54.82], [3.4, 13.52, 52.85], [1.27, 12.35, 52.12], [3.4, 13.5, 50.26], [1.26, 12.32, 49.53], [1.26, 14.7, 47.56], [3.4, 13.52, 45.59], [1.27, 12.35, 44.86], [3.4, 13.5, 42.99], [1.26, 12.32, 42.27], [1.26, 14.7, 40.29], [3.4, 13.52, 38.32], [1.27, 12.35, 37.6], [3.4, 13.5, 35.73], [1.25, 12.34, 35.03], [1.28, 14.74, 33.0], [3.62, 13.38, 30.91], [2.05, 11.74, 30.05], [1.26, 9.91, 57.28], [3.4, 8.74, 56.93], [3.4, 11.12, 54.82], [1.26, 9.96, 52.85], [3.4, 8.78, 52.12], [1.26, 9.93, 50.26], [3.4, 8.76, 49.53], [3.4, 11.14, 47.56], [1.26, 9.96, 45.59], [3.4, 8.78, 44.86], [1.26, 9.93, 42.99], [3.4, 8.76, 42.27], [3.4, 11.14, 40.29], [1.26, 9.96, 38.32], [3.4, 8.78, 37.6], [1.26, 9.93, 35.73], [3.41, 8.77, 35.04], [3.36, 11.22, 33.15], [1.15, 9.88, 31.26], [3.26, 8.75, 31.01], [3.4, 6.35, 57.28], [1.26, 5.18, 56.93], [1.26, 7.56, 54.82], [3.4, 6.39, 52.85], [1.27, 5.22, 52.12], [3.4, 6.37, 50.26], [1.26, 5.19, 49.53], [1.26, 7.57, 47.56], [3.4, 6.39, 45.59], [1.27, 5.22, 44.86], [3.4, 6.37, 42.99], [1.26, 5.19, 42.27], [1.26, 7.57, 40.29], [3.4, 6.39, 38.32], [1.27, 5.22, 37.6], [3.4, 6.37, 35.73], [1.23, 5.17, 35.04], [1.31, 7.51, 33.22], [3.67, 6.44, 31.1], [1.59, 5.57, 30.2], [1.26, 2.79, 57.28], [3.4, 1.62, 56.93], [3.4, 4.0, 54.82], [1.26, 2.83, 52.85], [3.4, 1.65, 52.12], [1.26, 2.8, 50.26], [3.4, 1.63, 49.53], [3.4, 4.01, 47.56], [1.26, 2.83, 45.59], [3.4, 1.65, 44.86], [1.26, 2.8, 42.99], [3.4, 1.63, 42.27], [3.4, 4.01, 40.29], [1.26, 2.83, 38.32], [3.4, 1.65, 37.6], [1.26, 2.8, 35.73], [3.41, 1.64, 34.99], [3.28, 4.02, 33.0], [1.01, 3.1, 30.86], [3.0, 1.82, 30.13]], "largest_force_eV_per_A": 0.026}, "notes_on_the_results": {"warnings": ["r²SCAN all but closes LaP's gap, so its edges are less sure.", "In r²SCAN's narrower gaps the two crystals' bands overlap, so charge that passes between them may make the offsets too small.", "The joined cell has rearranged, moving an atom of Zn in SrZn₂As₂ by 1.4 Å, and another search could end elsewhere."]}, "run_times": ["structure search with the learned potential PET-MAD and D3 (200 atoms): 204 s on 16 vCPUs (Intel Xeon).", "r²SCAN+rVV10 potentials and edges of a bulk crystal in our DFT code, 2 runs (2 to 5 atoms): 5 s each on 16 vCPUs (AMD EPYC).", "HSE06 band edges of a bulk crystal in our DFT code, 2 runs (2 to 5 atoms): 6 to 7 s each on 16 vCPUs (AMD EPYC).", "r²SCAN+rVV10 relaxation of a slab in our DFT code, 3 runs (80 to 200 atoms): 96 to 1,673 s each on 16 vCPUs (Intel Xeon).", "r²SCAN+rVV10 single point of a slab in our DFT code (200 atoms): 502 s on 60 vCPUs (Intel Xeon).", "r²SCAN+rVV10 single point of a slab in our DFT code, 2 runs (80 to 120 atoms): 52 to 766 s each on 16 vCPUs (AMD EPYC, Intel Xeon)."]}